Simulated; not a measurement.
{"material": "P2₁/m TiS₃(10-1) on P2₁/m ZrSe₃(001)", "family": "junctions of semiconductors and insulators", "design": {"substrate": "ZrSe3", "film": "TiS3", "fit": 1}, "method": "One abrupt interface between two stoichiometric slabs in vacuum, at 0 K, with the film strained to the substrate. Indices are on the axes of each space group's standard setting. Each crystal was relaxed beforehand in r²SCAN+rVV10 in VASP. The learned potential PET-MAD ranked its faces and endings, and with D3 chose the arrangement, and but for magnetic metals and some other magnets set the film's thinning and inner displacements and each slab's far face, which DFT holds as they are. r²SCAN+rVV10 in our DFT code (PAW, 480 eV, dipole correction) relaxed up to 6 Å on each side of the interface, and the same atoms of each slab alone, for up to three pairs of endings. The values are those of the pair with the highest work of separation less the cost of its two cuts, which is the potential's less what the bare slabs gain in DFT. Band edges are those of the unstrained bulk crystals in HSE06, plus any spin–orbit shift from r²SCAN in VASP, lined up by the atoms' potentials in each slab's middle, and followed to the interface along any field there.", "check_against_measurements": {"summary": "The valence offsets were compared with published measurements on 103 pairs, whatever face was measured, and the conduction offsets on 40, many of them derived from measured gaps. They were 0.91 and 0.93 eV off (root mean square). Half of the valence offsets were within 0.38 eV, but 19 missed by over 1 eV, and the worst by 3.9 eV. Sorted afterwards, those with a face that is said to be made neutral by a partly filled plane, or with a warning of a field, did no better than predicting no change, and those with a gap of over 6 eV were about 1.2 eV off. The work and the dipole are unchecked. About a fifth of the library was added after this comparison: most of its magnets, ordered alloys and semimetals, every crystal of over 24 atoms, and those with Pr, Nd or a noble gas.", "properties": {"valence offset": {"bar": "missed, with a mean error in a change of 0.92 eV, against a bar of 0.35 and 1.76 for predicting no change", "least_change_taken_as_resolved": "0.95 eV"}, "conduction offset": {"bar": "missed, with a mean error in a change of 0.70 eV, against a bar of 0.35 and 1.42 for predicting no change", "least_change_taken_as_resolved": "0.95 eV"}}}, "warnings": ["Nothing tests how far the two crystals would react in time, or whether this interface could be grown. Other faces, endings or oxygen contents can give very different values."], "substrate": {"formula": "ZrSe3", "space_group": "P2_1/m", "lattice_lengths_A": [5.418, 3.761, 9.544], "face": "(001)", "cells_in_the_ending": 1, "outer_planes_before_relaxing": "Se₂, Zr at 1.7 Å, Se at 2.6 Å", "on_the_relaxed_bare_face": "each element's outermost atom lies at a depth of 0.0 Å for Se and 1.6 Å for Zr", "hse06_gap_eV": 0.95, "r2scan_rvv10_gap_without_spin_orbit_coupling_eV": 0.56, "spin_orbit_coupling_included": true, "bare_ionisation_energy_eV": 5.69, "bare_electron_affinity_eV": 4.75}, "film": {"formula": "TiS3", "space_group": "P2_1/m", "lattice_lengths_A": [4.988, 3.403, 8.81], "face": "(10-1)", "cells_in_the_ending": 1, "outer_planes_before_relaxing": "S, S₂ at 0.4 Å, Ti at 0.7 Å, Ti at 1.9 Å", "on_the_relaxed_bare_face": "each element's outermost atom lies at a depth of 0.0 Å for S and 0.9 Å for Ti", "note": "The lattice lengths are the unstrained crystal's, and the bare levels the strained film's.", "hse06_gap_eV": 1.09, "r2scan_rvv10_gap_without_spin_orbit_coupling_eV": 0.49, "spin_orbit_coupling_included": false, "bare_ionisation_energy_eV": 5.65, "bare_electron_affinity_eV": 4.56}, "fit": "2 cells of TiS₃(10-1) on 3 of ZrSe₃(001), with [010] along [1-10], in 61.1 Å² and 152 atoms; the film is strained by −2.2% and −3.9% in the plane and +2.4% along its normal", "values": {"valence_offset_eV": 0.17, "conduction_offset_eV": 0.31, "work_of_separation_J_per_m2": 0.3, "shortest_distance_across_A": 3.36, "interface_dipole_eV": 0.12, "alignment": "staggered (type II), with the lower conduction edge in ZrSe₃ and the higher valence edge in TiS₃"}, "standard_errors": {}, "definitions": {"valence_offset_eV": "The film's valence edge less the substrate's.", "conduction_offset_eV": "The film's conduction edge less the substrate's.", "work_of_separation_J_per_m2": "The energy to part the interface into two relaxed slabs, with the film still strained.", "shortest_distance_across_A": "The shortest distance between an atom of the substrate and one of the film.", "interface_dipole_eV": "How far joining raises the film's levels against the substrate's, from where a common vacuum level puts them."}, "search": ["the learned potential PET-MAD, with D3's dispersion, relaxed 32 placings, and has a work of separation of 0.32 J/m² for this one", "ZrSe₃ ends, before relaxing and in one cell of its face, in Se₂, Zr at 1.7 Å, Se at 2.6 Å", "TiS₃ ends, before relaxing and in one cell of its face, in S, S₂ at 0.4 Å, Ti at 0.7 Å, Ti at 1.9 Å"], "other_endings": [], "bonding": "shortest distance across 3.36 Å (S–Se, the film's atom first); contacts within 1.17 times their covalent radii and 0.7 Å of both atoms' shortest: none", "structure": {"cell_A": [[3.761, 5.418, 0.0], [-7.522, 5.418, 0.0], [0.0, 0.0, 64.0]], "symbols": "Se Se Zr Se Se Zr Se Se Se Se Zr Se Se Zr Se Se Se Se Zr Se Se Zr Se Se Se Se Zr Se Se Zr Se Se Se Se Zr Se Se Zr Se Se Se Se Zr Se Se Zr Se Se Se Se Zr Se Se Zr Se Se Se Se Zr Se Se Zr Se Se Se Se Zr Se Se Zr Se Se S S S Ti Ti S S S S S S Ti Ti S S S S S S Ti Ti S S S S S S Ti Ti S S S S S S Ti Ti S S S S S S Ti Ti S S S S S S Ti Ti S S S S S S Ti Ti S S S S S S Ti Ti S S S S S S Ti Ti S S S", "substrate_atoms": 72, "positions_from_the_learned_potential_A": [[-6.58, 5.23, 7.21], [-2.83, 7.57, 7.24], [-0.94, 6.4, 8.86], [-4.7, 3.69, 9.85], [-2.82, 6.4, 10.84], [-2.82, 9.11, 11.83], [-0.94, 7.91, 13.43], [-4.7, 4.84, 13.49], [-2.82, 6.47, 16.67], [-2.82, 8.83, 16.73], [-0.94, 7.63, 18.33], [-4.7, 4.92, 19.3], [-2.82, 7.63, 20.32], [-6.58, 4.92, 21.29], [-4.7, 3.72, 22.9], [-0.94, 6.08, 22.95], [-2.82, 7.71, 26.13], [-2.82, 10.06, 26.19], [-4.7, 3.45, 27.79], [-0.94, 6.16, 28.77], [-2.82, 8.86, 29.78], [-2.82, 6.17, 30.76], [-4.71, 4.99, 32.41], [-0.9, 7.32, 32.41], [0.94, 5.23, 7.21], [0.93, 2.16, 7.24], [-4.7, 6.4, 8.86], [-4.7, 9.11, 9.85], [-6.58, 6.4, 10.84], [0.94, 3.69, 11.83], [-4.7, 7.91, 13.43], [2.82, 4.84, 13.49], [-6.58, 6.47, 16.67], [0.94, 3.41, 16.73], [-4.7, 7.63, 18.33], [2.82, 4.92, 19.3], [0.94, 2.21, 20.32], [0.94, 4.92, 21.29], [-4.7, 9.14, 22.9], [-4.7, 6.08, 22.95], [0.94, 2.29, 26.13], [0.94, 4.64, 26.19], [-4.7, 8.86, 27.79], [-4.7, 6.16, 28.77], [0.95, 3.44, 29.77], [-6.57, 6.14, 30.75], [2.8, 5.03, 32.46], [-4.69, 7.34, 32.4], [-2.82, 5.23, 7.21], [-2.83, 2.16, 7.24], [-0.94, 0.98, 8.86], [-0.94, 3.69, 9.85], [0.94, 6.4, 10.84], [-2.82, 3.69, 11.83], [-0.94, 2.49, 13.43], [-0.94, 4.84, 13.49], [0.94, 6.47, 16.67], [-2.82, 3.41, 16.73], [-0.94, 2.21, 18.33], [-0.94, 4.92, 19.3], [-2.82, 2.21, 20.32], [-2.82, 4.92, 21.29], [-0.94, 3.72, 22.9], [2.82, 6.08, 22.95], [-2.82, 2.29, 26.13], [-2.82, 4.64, 26.19], [-0.94, 3.45, 27.79], [-0.94, 0.73, 28.77], [-2.82, 3.44, 29.77], [0.94, 6.15, 30.75], [-0.99, 4.97, 32.36], [-0.91, 1.95, 32.28], [2.41, 5.73, 56.79], [-0.21, 7.56, 56.6], [-5.73, 5.53, 56.38], [-1.62, 2.51, 55.92], [-3.71, 10.15, 54.84], [0.18, 7.3, 54.6], [-5.07, 5.06, 54.51], [-0.32, 1.58, 54.03], [-3.54, 10.04, 52.14], [1.2, 6.55, 51.74], [-4.14, 4.42, 51.71], [-0.16, 1.47, 51.4], [-2.13, 9.03, 50.18], [1.85, 6.09, 49.87], [-3.5, 3.96, 49.83], [-6.27, 5.88, 49.43], [-1.96, 8.9, 47.47], [2.79, 5.41, 47.07], [-2.55, 3.28, 47.04], [-6.1, 5.75, 46.72], [-0.54, 7.89, 45.51], [3.43, 4.95, 45.19], [-1.91, 2.82, 45.16], [-4.69, 4.74, 44.76], [-0.37, 7.76, 42.8], [-3.15, 9.68, 42.4], [-0.97, 2.13, 42.36], [-4.52, 4.61, 42.05], [1.04, 6.75, 40.83], [-2.5, 9.23, 40.52], [-0.33, 1.67, 40.49], [-3.11, 3.62, 40.12], [1.18, 6.65, 38.21], [-1.58, 8.59, 37.77], [-6.81, 6.35, 37.64], [-2.96, 3.51, 37.41], [2.5, 5.7, 36.33], [-0.96, 8.14, 35.87], [-6.46, 6.09, 35.61], [-1.56, 2.52, 35.51], [0.53, 3.02, 56.79], [-2.09, 4.85, 56.6], [-3.85, 8.24, 56.38], [0.26, 5.22, 55.92], [-5.59, 7.44, 54.84], [-1.7, 4.59, 54.6], [-3.19, 7.77, 54.51], [1.56, 4.29, 54.03], [-5.42, 7.33, 52.14], [-0.68, 3.84, 51.74], [-2.26, 7.13, 51.71], [1.72, 4.18, 51.4], [-4.01, 6.32, 50.18], [-0.03, 3.38, 49.87], [-1.62, 6.67, 49.83], [-4.39, 8.59, 49.43], [-3.84, 6.19, 47.47], [0.91, 2.7, 47.07], [-0.67, 5.98, 47.04], [-4.22, 8.46, 46.72], [-2.42, 5.18, 45.51], [1.55, 2.24, 45.19], [-0.03, 5.52, 45.16], [-2.81, 7.45, 44.76], [-2.25, 5.05, 42.8], [-5.03, 6.97, 42.4], [0.91, 4.84, 42.36], [-2.63, 7.32, 42.05], [-0.84, 4.04, 40.83], [-4.38, 6.52, 40.52], [1.55, 4.38, 40.49], [-1.23, 6.32, 40.12], [-0.7, 3.94, 38.22], [-3.46, 5.89, 37.74], [-4.96, 9.09, 37.69], [-1.07, 6.22, 37.41], [0.61, 3.0, 36.34], [-2.82, 5.42, 35.86], [-4.55, 8.76, 35.7], [0.34, 5.21, 35.49]], "relaxed_positions_A": [[-6.58, 5.23, 7.21], [-2.83, 7.57, 7.24], [-0.94, 6.4, 8.86], [-4.7, 3.69, 9.85], [-2.82, 6.4, 10.84], [-2.82, 9.11, 11.83], [-0.94, 7.91, 13.43], [-4.7, 4.84, 13.49], [-2.82, 6.47, 16.67], [-2.82, 8.83, 16.73], [-0.94, 7.63, 18.33], [-4.7, 4.92, 19.3], [-2.82, 7.63, 20.32], [-6.58, 4.92, 21.29], [-4.7, 3.72, 22.9], [-0.94, 6.08, 22.95], [-2.82, 7.71, 26.13], [-2.82, 10.06, 26.19], [-4.7, 3.45, 27.79], [-0.94, 6.16, 28.76], [-2.82, 8.86, 29.78], [-2.82, 6.16, 30.75], [-4.71, 4.99, 32.4], [-0.91, 7.32, 32.39], [0.94, 5.23, 7.21], [0.93, 2.16, 7.24], [-4.7, 6.4, 8.86], [-4.7, 9.11, 9.85], [-6.58, 6.4, 10.84], [0.94, 3.69, 11.83], [-4.7, 7.91, 13.43], [2.82, 4.84, 13.49], [-6.58, 6.47, 16.67], [0.94, 3.41, 16.73], [-4.7, 7.63, 18.33], [2.82, 4.92, 19.3], [0.94, 2.21, 20.32], [0.94, 4.92, 21.29], [-4.7, 9.14, 22.9], [-4.7, 6.08, 22.95], [0.94, 2.29, 26.13], [0.94, 4.64, 26.19], [-4.7, 8.86, 27.79], [-4.7, 6.16, 28.76], [0.95, 3.44, 29.78], [-6.58, 6.14, 30.74], [2.8, 5.02, 32.45], [-4.7, 7.34, 32.38], [-2.82, 5.23, 7.21], [-2.83, 2.16, 7.24], [-0.94, 0.98, 8.86], [-0.94, 3.69, 9.85], [0.94, 6.4, 10.84], [-2.82, 3.69, 11.83], [-0.94, 2.49, 13.43], [-0.94, 4.84, 13.49], [0.94, 6.47, 16.67], [-2.82, 3.41, 16.73], [-0.94, 2.21, 18.33], [-0.94, 4.92, 19.3], [-2.82, 2.21, 20.32], [-2.82, 4.92, 21.29], [-0.94, 3.72, 22.9], [2.82, 6.08, 22.95], [-2.82, 2.29, 26.13], [-2.82, 4.64, 26.19], [-0.94, 3.45, 27.79], [-0.94, 0.73, 28.76], [-2.83, 3.44, 29.78], [0.93, 6.14, 30.75], [-0.98, 4.97, 32.36], [-0.91, 1.94, 32.27], [2.39, 5.74, 56.81], [-0.23, 7.58, 56.62], [-5.75, 5.55, 56.4], [-1.64, 2.53, 55.94], [-3.72, 10.17, 54.86], [0.16, 7.31, 54.62], [-5.09, 5.08, 54.53], [-0.34, 1.6, 54.06], [-3.56, 10.06, 52.17], [1.18, 6.57, 51.77], [-4.16, 4.44, 51.73], [-0.18, 1.49, 51.42], [-2.15, 9.05, 50.2], [1.83, 6.11, 49.89], [-3.52, 3.98, 49.86], [-6.29, 5.9, 49.46], [-1.98, 8.92, 47.49], [2.77, 5.43, 47.09], [-2.57, 3.29, 47.06], [-6.12, 5.77, 46.75], [-0.56, 7.91, 45.53], [3.41, 4.97, 45.22], [-1.93, 2.83, 45.18], [-4.7, 4.76, 44.78], [-0.39, 7.77, 42.82], [-3.17, 9.7, 42.42], [-0.99, 2.15, 42.39], [-4.53, 4.63, 42.07], [1.02, 6.77, 40.86], [-2.52, 9.25, 40.54], [-0.35, 1.69, 40.51], [-3.13, 3.64, 40.12], [1.19, 6.66, 38.23], [-1.59, 8.6, 37.75], [-6.79, 6.35, 37.63], [-2.96, 3.52, 37.43], [2.5, 5.72, 36.33], [-0.94, 8.14, 35.87], [-6.44, 6.1, 35.61], [-1.56, 2.53, 35.51], [0.51, 3.04, 56.81], [-2.11, 4.87, 56.62], [-3.87, 8.26, 56.4], [0.24, 5.24, 55.94], [-5.61, 7.46, 54.86], [-1.72, 4.6, 54.62], [-3.21, 7.79, 54.53], [1.54, 4.31, 54.06], [-5.44, 7.35, 52.17], [-0.7, 3.86, 51.77], [-2.28, 7.14, 51.73], [1.7, 4.2, 51.42], [-4.03, 6.34, 50.2], [-0.05, 3.4, 49.89], [-1.64, 6.68, 49.86], [-4.41, 8.61, 49.46], [-3.86, 6.21, 47.49], [0.89, 2.72, 47.09], [-0.69, 6.0, 47.06], [-4.24, 8.48, 46.75], [-2.44, 5.2, 45.53], [1.53, 2.26, 45.22], [-0.05, 5.54, 45.18], [-2.82, 7.47, 44.78], [-2.27, 5.07, 42.82], [-5.05, 6.99, 42.42], [0.89, 4.86, 42.39], [-2.65, 7.33, 42.07], [-0.86, 4.06, 40.86], [-4.4, 6.54, 40.54], [1.53, 4.4, 40.51], [-1.25, 6.34, 40.12], [-0.7, 3.95, 38.24], [-3.47, 5.91, 37.73], [-4.95, 9.09, 37.69], [-1.07, 6.23, 37.42], [0.61, 3.02, 36.34], [-2.8, 5.42, 35.86], [-4.53, 8.77, 35.71], [0.35, 5.23, 35.48]], "largest_force_eV_per_A": 0.025}, "run_times": ["structure search with the learned potential PET-MAD and D3 (152 atoms): 178 s on 16 vCPUs (Intel Xeon).", "r²SCAN+rVV10 potentials and edges of a bulk crystal in our DFT code, 2 runs (8 atoms): 4 to 10 s each on 16 vCPUs (AMD EPYC).", "HSE06 band edges of a bulk crystal in our DFT code, 2 runs (8 atoms): 6 to 9 s each on 16 vCPUs (AMD EPYC).", "r²SCAN+rVV10 relaxation of a slab in our DFT code, 3 runs (72 to 152 atoms): 63 to 394 s each on 16 vCPUs (AMD EPYC, Intel Xeon).", "r²SCAN+rVV10 single point of a slab in our DFT code, 3 runs (72 to 152 atoms): 29 to 278 s each on 16 vCPUs (AMD EPYC, Intel Xeon)."]}